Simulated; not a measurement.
{"subject": "Segregation of Cl to the Σ11 (113)[1-10] symmetric tilt boundary of Mo (bcc)", "series": ["Guests at the Σ11 (113)[1-10] symmetric tilt boundary of Mo (bcc), in which the guest changes", "Cl at the grain boundaries of Mo (bcc), in which the boundary changes", "Cl at the Σ11 (113)[1-10] symmetric tilt boundary of bcc metals, in which the host changes"], "method": "Plane-wave PAW r²SCAN, at a cutoff of 450 eV, with no spin–orbit coupling, zero-point energy or entropy. The periodic cell has 168 sites and one guest for every 0.99 nm² of the boundary, 10.0 Å from its images. Its size is fixed, and its second boundary, whose atoms are held, is 13.6 Å away. The learned potential PET-MAD proposed forms at the boundary from 80 starts. r²SCAN relaxed 6 of those forms, mostly the likeliest to be lowest. The perfect crystal, in a cell of 128 sites, was searched likewise. The starts had the guest both on sites and in holes, and an atom that it replaces goes to the perfect crystal. A guest beside a vacancy wasn't tried, and a large one may lie lower there. Relaxations ran to 0.015 eV/Å, looser than the program's default, on 4 k-points with a Gaussian smearing of 0.25 eV. Each energy is a single point on 22 k-points, at a smearing of 0.15 eV, with a search for lower electronic states, extrapolated to no smearing. In those the program solves a few k-points and interpolates to the rest, which isn't its default, and the search's trials take a coarser mesh. The other cells' meshes are about as dense. The other methods are such single points on r²SCAN's lowest structures, scaled to their own volume of Mo: PBEsol (390 eV, lengths × 0.9932) and RPBE (390 eV, lengths × 1.008). Neighbours are an element's atoms up to 1.25 times as far as its nearest. A segregation energy is a form's energy less that of the guest's lowest form in the perfect crystal, so a negative one means that the boundary binds it. Whether the guest would dissolve or precipitate isn't tested.", "known_errors": "In our tests on 14 cases in metals, twice the area moved the lowest segregation energy by 0.04 eV on average (6% of the mean size, and at most 0.20 eV), and the change in the work of separation by 0.05 eV on average (5% of the mean size, and at most 0.39 eV). Harder searches on other potentials found a form over 0.05 eV lower, in the bulk or at the boundary, in none of 40 random cases, and on the faces in 1 of 40.", "lab_check": "This sort missed its lab check, of segregation energies in metals. Differences between guests' enthalpies in one metal were off by 0.43 eV, or 139% of their measured size. The median of three of our higher-energy boundaries stood for a polycrystal. Ours is the lowest site's energy at 0 K, while a measurement is made hot, and averages over many sites.", "clean_boundary": {"method": "r²SCAN", "crystal": "bcc", "sigma": 11, "disorientation_deg": 50.48, "energy_J_m2": 2.032, "excess_volume_A": 0.28, "work_of_separation_J_m2": 4.6, "roomiest_hole_radius_A": 2.22, "roomiest_hole_radius_in_the_bulk_A": 1.76, "repeat_in_coincidence_cells": 1, "found_by": "A search of 5,109 trials on interatomic potentials, ranked by the learned PET-MAD, varied the grains' slide, the boundary's number of atoms and its repeat, at the crystal's composition. r²SCAN relaxed the lowest candidates, and this is the lowest of those that ended soundly, or the simplest that ties with it."}, "in_the_perfect_crystal": [{"form": "in place of Mo", "r²SCAN": {"site_without_the_guest": {"neighbours": "14 Mo at a mean 2.91 Å", "Voronoi_volume_A3": 15.6}, "guest_off_that_site_A": 0.47, "guest_to_neighbours_A": {"Mo": [2.49, 2.49, 2.49, 2.49, 2.77, 3.04, 3.05, 3.05, 3.05]}, "guest_Voronoi_volume_A3": 15.7, "largest_move_of_the_host_A": 0.09, "guest_Bader_charge_e": -0.8}}], "at_the_boundary": [{"form": "interstitial, 0.2 Å from the plane", "such_places_per_nm2": 6.07, "r²SCAN": {"nearest_site_of_the_clean_cell_A": 1.48, "guest_to_neighbours_A": {"Mo": [2.33, 2.45, 2.45, 2.47, 2.54, 2.56]}, "guest_Voronoi_volume_A3": 14.9, "largest_move_of_the_host_A": 0.92, "guest_Bader_charge_e": -0.9, "segregation_energy_eV": -2.59}}, {"form": "in place of Mo, 0.2 Å from the plane (the tightest site)", "such_places_per_nm2": 3.04, "r²SCAN": {"site_without_the_guest": {"neighbours": "11 Mo at a mean 2.77 Å", "Voronoi_volume_A3": 15.1}, "guest_off_that_site_A": 1.23, "guest_to_neighbours_A": {"Mo": [2.36, 2.36, 2.37, 2.5, 2.54]}, "guest_Voronoi_volume_A3": 16.7, "largest_move_of_the_host_A": 0.69, "guest_Bader_charge_e": -0.83, "segregation_energy_eV": -2.14}}, {"form": "in place of Mo, 1.4 Å from the plane", "such_places_per_nm2": 3.04, "r²SCAN": {"site_without_the_guest": {"neighbours": "8 Mo at a mean 2.75 Å", "Voronoi_volume_A3": 16.6}, "guest_off_that_site_A": 1.17, "guest_to_neighbours_A": {"Mo": [2.4, 2.48, 2.52, 2.52, 2.54, 2.86]}, "guest_Voronoi_volume_A3": 17.3, "largest_move_of_the_host_A": 0.29, "guest_Bader_charge_e": -0.82, "segregation_energy_eV": -2.11}}, {"form": "in place of Mo, 1.8 Å from the plane", "such_places_per_nm2": 3.04, "r²SCAN": {"site_without_the_guest": {"neighbours": "11 Mo at a mean 2.85 Å", "Voronoi_volume_A3": 16.0}, "guest_off_that_site_A": 1.14, "guest_to_neighbours_A": {"Mo": [2.41, 2.5, 2.51, 2.53, 2.54, 2.85]}, "guest_Voronoi_volume_A3": 17.4, "largest_move_of_the_host_A": 0.75, "guest_Bader_charge_e": -0.81, "segregation_energy_eV": -2.03}}, {"form": "interstitial, 1.2 Å from the plane", "such_places_per_nm2": 6.07, "r²SCAN": {"nearest_site_of_the_clean_cell_A": 1.24, "guest_to_neighbours_A": {"Mo": [2.26, 2.3, 2.31, 2.37, 2.52]}, "guest_Voronoi_volume_A3": 14.9, "largest_move_of_the_host_A": 1.14, "guest_Bader_charge_e": -0.91, "segregation_energy_eV": -1.97}}, {"form": "interstitial, 0.9 Å from the plane", "such_places_per_nm2": 6.07, "r²SCAN": {"nearest_site_of_the_clean_cell_A": 1.59, "guest_to_neighbours_A": {"Mo": [2.26, 2.3, 2.3, 2.36, 2.57]}, "guest_Voronoi_volume_A3": 15.0, "largest_move_of_the_host_A": 0.69, "guest_Bader_charge_e": -0.9, "segregation_energy_eV": -1.96}}], "lowest_form": {"segregation_energy_eV": {"r²SCAN": -2.59, "PBEsol": -2.28, "RPBE": -2.2}, "agreement": "The methods agree on the sign. In r²SCAN, PBEsol and RPBE the boundary binds the guest. They span 0.39 eV, or 15% of the largest."}, "cohesion": {"method": "The cell is parted at the weakest cut that was found for the clean boundary (others may be as weak) by 13 Å of vacuum, with a dipole correction, and relaxed. The change in the work of separation is the guest's energy on the faces less that in its lowest form at the boundary (Rice and Wang's measure), so a positive one strengthens it and a negative one embrittles it. This is ideal brittle parting, with no plasticity, and it matters only as far as the guest gathers there. r²SCAN relaxed 7 of the potential's forms on the faces.", "lab_check": "This sort passed its lab check, of the sign of a guest's effect on cohesion in metals. Most of those measurements are loose, and the size of the change is unchecked.", "with_the_guest_in_its_lowest_form_on_or_just_under_either_face": {"form": "added, 1.4 Å beyond the outermost plane of a face", "r²SCAN": {"guest_to_neighbours_A": {"Mo": [2.45, 2.5]}, "largest_move_of_the_host_A": 0.1, "guest_Bader_charge_e": -0.66, "change_in_work_function_eV": 0.11, "segregation_energy_eV": -6.69}, "change_in_work_of_separation_eV_per_guest": {"r²SCAN": -4.1, "PBEsol": -3.72, "RPBE": -4.14}, "at_this_coverage": {"r²SCAN": {"J_m2": -0.67, "percent_of_the_clean_work": -14.5}}, "agreement": "The methods agree on the sign. In r²SCAN, PBEsol and RPBE it lowers the work of separation of the boundary. They span 0.42 eV, or 10% of the largest."}, "with_the_guest_left_where_that_cut_finds_it": "the same form"}, "structure": {"about": "The lowest form at the boundary, relaxed in r²SCAN, in Å, from the guest outwards. The boundary is normal to z.", "cell": [[6.684, 7.389, 0.0], [-6.684, 7.389, 0.0], [0.0, 0.0, 27.151]], "atoms": "Cl 0.00 0.00 0.00; Mo 2.32 0.12 0.00; Mo -0.86 -1.70 -1.54; Mo -0.83 2.30 -0.01; Mo -0.86 -1.73 1.54; Mo -0.83 0.94 2.20; Mo -0.83 0.98 -2.22; Mo 1.47 -2.56 0.01; Mo -3.19 0.26 0.11; Mo 1.46 -1.01 -2.95; Mo 1.45 -1.06 2.96; Mo 1.44 3.01 1.31; Mo 1.45 3.05 -1.31; Mo -3.07 -2.35 0.01; Mo 1.45 1.61 3.51; Mo 1.45 1.67 -3.52; Mo -3.03 -1.00 -2.91; Mo 3.70 -1.69 -1.52; Mo -3.04 -1.05 2.93; Mo 3.69 -1.73 1.53; Mo 3.70 2.35 -0.01; Mo 3.70 0.94 2.17; Mo 3.72 0.98 -2.18; Mo -3.02 2.98 1.30; Mo -3.02 3.01 -1.30; Mo -0.79 -0.34 -4.43; Mo -0.79 -0.40 4.43; Mo -0.78 3.70 2.60; Mo -0.77 3.75 -2.60; Mo -0.78 -4.37 -1.31; Mo -0.78 -4.40 1.31; Mo 1.44 -3.66 -2.58; Mo 1.43 -3.71 2.58; Mo -3.01 1.61 3.51; Mo -3.00 1.67 -3.53; Mo -0.79 -2.98 -3.99; Mo -0.79 4.99 0.01; Mo -0.79 -3.03 3.99; Mo -3.02 -3.64 -2.61; Mo 1.42 -5.24 -0.01; Mo -3.02 -3.69 2.61; Mo -0.79 2.31 4.94; Mo -0.78 2.38 -4.93; Mo -5.24 0.95 -2.18; Mo -5.26 0.90 2.17; Mo 3.68 -0.34 -4.42; Mo 3.67 -0.40 4.43; Mo 5.77 0.21 0.08; Mo 1.44 0.28 5.85; Mo 1.45 -2.32 -5.38; Mo 1.45 0.35 -5.85; Mo 1.44 -2.39 5.38; Mo 1.42 5.70 1.49; Mo 1.43 4.36 4.00; Mo 1.43 5.76 -1.46; Mo 1.44 4.42 -3.99; Mo 3.68 -2.99 -3.99; Mo 3.67 -3.05 3.99; Mo 3.67 2.32 4.94; Mo -3.02 0.27 5.84; Mo -3.01 0.34 -5.85; Mo 3.67 2.39 -4.94; Mo -3.02 -2.33 -5.39; Mo -3.02 -2.39 5.40; Mo -0.79 -5.71 -3.52; Mo -0.80 -5.77 3.51; Mo -5.24 -0.33 -4.42; Mo -5.25 -0.39 4.42; Mo -0.79 6.34 2.92; Mo -0.78 -1.66 -6.80; Mo -0.77 6.40 -2.91; Mo -0.79 -1.73 6.81; Mo 1.44 2.97 6.33; Mo 1.44 3.04 -6.33; Mo 1.44 -5.01 -4.94; Mo 1.43 -5.07 4.93; Mo -0.79 0.95 7.29; Mo -0.79 5.00 5.40; Mo -0.79 1.03 -7.29; Mo -0.78 5.06 -5.39; Mo -3.02 2.97 6.32; Mo -3.01 3.04 -6.33; Mo -0.78 -4.35 -6.33; Mo -0.79 -4.42 6.33; Mo 3.67 -1.66 -6.80; Mo 3.67 -1.73 6.81; Mo 3.67 0.95 7.29; Mo 3.67 1.03 -7.29; Mo 5.89 0.27 5.84; Mo 5.90 0.34 -5.85; Mo 1.44 -0.99 -8.22; Mo 1.44 -1.07 8.22; Mo -0.79 3.65 7.78; Mo -0.79 3.73 -7.77; Mo 1.44 -3.66 -7.78; Mo 1.44 -3.73 7.78; Mo -3.01 -0.99 -8.22; Mo -3.02 -1.07 8.23; Mo 1.44 1.60 8.69; Mo 1.44 5.66 6.82; Mo 1.44 1.69 -8.70; Mo 1.44 5.73 -6.81; Mo -5.25 0.95 7.29; Mo -5.24 1.03 -7.29; Mo -3.01 -3.66 -7.78; Mo -3.02 -3.73 7.78; Mo -3.02 1.60 8.68; Mo -3.01 1.69 -8.70; Mo -0.79 -0.35 -9.62; Mo -0.79 -0.45 9.64; Mo -0.79 -2.99 -9.19; Mo -0.79 -3.07 9.19; Mo 1.44 4.32 9.19; Mo 1.44 4.40 -9.19; Mo 3.67 -0.35 -9.62; Mo 3.67 -0.45 9.64; Mo 3.67 -2.99 -9.19; Mo 3.67 -3.07 9.19; Mo -0.79 2.31 10.09; Mo -0.79 6.32 8.23; Mo -0.79 2.40 -10.11; Mo -0.79 -5.70 -8.70; Mo -0.79 6.40 -8.22; Mo -0.79 -5.79 8.68; Mo -5.24 -0.35 -9.62; Mo 3.67 2.31 10.09; Mo -5.25 -0.45 9.64; Mo 3.67 2.40 -10.10; Mo 1.44 -2.32 -10.68; Mo 1.44 -2.41 10.73; Mo 1.44 0.32 -11.01; Mo 1.44 0.23 11.02; Mo -3.02 -2.32 -10.68; Mo 1.44 -4.99 -10.10; Mo 1.44 -5.08 10.08; Mo -3.02 -2.41 10.73; Mo -3.02 0.32 -11.01; Mo -3.02 0.23 11.02; Mo -0.79 5.07 -10.68; Mo -0.79 4.98 10.73; Mo 1.44 3.04 11.42; Mo 1.44 3.12 -11.48; Mo -3.02 3.04 11.42; Mo -0.79 -1.68 -12.09; Mo -0.79 -4.35 11.42; Mo -0.79 -4.27 -11.48; Mo -3.02 3.12 -11.48; Mo -0.79 -1.77 12.14; Mo -0.79 0.97 12.28; Mo -0.79 1.03 -12.29; Mo 5.90 0.32 -11.01; Mo 5.90 0.23 11.02; Mo 3.67 -1.68 -12.09; Mo 3.67 -1.77 12.14; Mo 3.67 0.97 12.28; Mo 3.67 1.03 -12.29; Mo -5.24 0.97 12.28; Mo -5.24 1.03 -12.29; Mo 1.44 5.71 -12.09; Mo 1.44 5.62 12.14; Mo 1.44 -1.00 -13.55; Mo 1.44 1.78 13.55; Mo -0.79 3.75 -13.34; Mo 1.44 -3.64 -13.34; Mo -3.02 -1.00 -13.55; Mo -3.02 1.78 13.55; Mo -3.02 -3.64 -13.34; Mo -0.79 -5.61 13.55; Mo -0.79 6.39 -13.55"}, "run_times": ["relaxations with the learned potential PET-MAD, which propose the guest's sites, 3 runs (128 to 168 atoms): 167 to 442 s each on 16 vCPUs (AMD EPYC, Intel Xeon).", "r²SCAN relaxation, 4 runs (128 to 129 atoms): 177 to 393 s each on 8 vCPUs (AMD EPYC).", "r²SCAN single point, with a search for lower electronic states, in the DFT code, 8 runs (128 to 169 atoms): 340 to 2,468 s each on 16 vCPUs (AMD EPYC, Intel Xeon).", "r²SCAN single point, with a search for lower electronic states, in the DFT code (128 atoms): 35 s on one H100.", "PBEsol stresses of the perfect crystal, for its lattice, in the DFT code (1 atoms): 5 s on 16 vCPUs (AMD EPYC).", "PBEsol single point, with a search for lower electronic states, in the DFT code, 6 runs (128 to 169 atoms): 23 to 49 s each on one H200.", "RPBE stresses of the perfect crystal, for its lattice, in the DFT code (1 atoms): 4 s on 16 vCPUs (AMD EPYC).", "RPBE single point, with a search for lower electronic states, in the DFT code (128 atoms): 24 s on one H100.", "RPBE single point, with a search for lower electronic states, in the DFT code, 5 runs (128 to 169 atoms): 22 to 48 s each on one H200.", "r²SCAN relaxation, 11 runs (168 to 169 atoms): 344 to 947 s each on 16 vCPUs (AMD EPYC).", "r²SCAN relaxation, 10 runs (168 to 169 atoms): 20 to 34 s each on one H200.", "r²SCAN single point, with a search for lower electronic states, in the DFT code, 3 runs (168 to 169 atoms): 97 to 110 s each on one H200."]}